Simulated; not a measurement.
{"material": "P6₃/mmc GaSe(0001) on I4/mmm Bi₂O₂Se(101)", "family": "junctions of semiconductors and insulators", "design": {"substrate": "Bi2O2Se", "film": "GaSe P6_3/mmc", "fit": 1}, "method": "One abrupt interface between two stoichiometric slabs in vacuum, at 0 K, with the film strained to the substrate. Indices are on the axes of each space group's standard setting. Each crystal was relaxed beforehand in r²SCAN+rVV10 in VASP. The learned potential PET-MAD ranked its faces and endings, and with D3 chose the arrangement, and but for magnetic metals and some other magnets set the film's thinning and inner displacements and each slab's far face, which DFT holds as they are. r²SCAN+rVV10 in our DFT code (PAW, 480 eV, dipole correction) relaxed up to 6 Å on each side of the interface, and the same atoms of each slab alone, for up to three pairs of endings. The values are those of the pair with the highest work of separation less the cost of its two cuts, which is the potential's. Band edges are those of the unstrained bulk crystals in HSE06, plus any spin–orbit shift, lined up by the atoms' potentials in each slab's middle, and followed to the interface along any field there. The spin–orbit shifts of Bi₂O₂Se are HSE06's own, on that build. They're how far the whole zone's edges move, against the mean potential, when the coupling is turned on. The spin–orbit shifts of GaSe are from r²SCAN in VASP.", "check_against_measurements": {"summary": "The valence offsets were compared with published measurements on 103 pairs, whatever face was measured, and the conduction offsets on 40, many of them derived from measured gaps. They were 0.91 and 0.93 eV off (root mean square). Half of the valence offsets were within 0.38 eV, but 19 missed by over 1 eV, and the worst by 3.9 eV. Sorted afterwards, those with a face that is said to be made neutral by a partly filled plane, or with a warning of a field, did no better than predicting no change, and those with a gap of over 6 eV were about 1.2 eV off. The work and the dipole are unchecked. About a fifth of the library was added after this comparison: most of its magnets, ordered alloys and semimetals, every crystal of over 24 atoms, and those with Pr, Nd or a noble gas.", "properties": {"valence offset": {"bar": "missed, with a mean error in a change of 0.92 eV, against a bar of 0.35 and 1.76 for predicting no change", "least_change_taken_as_resolved": "0.95 eV"}, "conduction offset": {"bar": "missed, with a mean error in a change of 0.70 eV, against a bar of 0.35 and 1.42 for predicting no change", "least_change_taken_as_resolved": "0.95 eV"}}}, "known_limit": "Our DFT code often warns that a k-mesh, which is shifted off Γ, lacks the crystal's symmetry. For 107 bulk crystals with that warning, the HSE06 gaps were within 0.1 eV of VASP's. Its effect on the slabs is untested.", "warnings": ["Nothing tests how far the two crystals would react in time, or whether this interface could be grown. Other faces, endings or oxygen contents can give very different values."], "caution": "Some of these results are doubtful; see the notes after them.", "substrate": {"formula": "Bi2O2Se", "space_group": "I4/mmm", "lattice_lengths_A": [3.884, 3.884, 12.224], "face": "(101)", "cells_in_the_ending": 1, "outer_planes_before_relaxing": "Bi, O at 0.4 Å, Se at 1.3 Å, O at 2.2 Å", "on_the_relaxed_bare_face": "each element's outermost atom lies at a depth of 0.0 Å for Bi, 0.2 Å for O and 1.1 Å for Se", "hse06_gap_eV": 0.86, "r2scan_rvv10_gap_without_spin_orbit_coupling_eV": 0.85, "spin_orbit_coupling_included": true, "bare_ionisation_energy_eV": 4.84, "bare_electron_affinity_eV": 3.98}, "film": {"formula": "GaSe", "space_group": "P6_3/mmc", "lattice_lengths_A": [3.757, 3.757, 16.024], "face": "(0001)", "cells_in_the_ending": 1, "outer_planes_before_relaxing": "Se, Ga at 1.2 Å", "on_the_relaxed_bare_face": "each element's outermost atom lies at a depth of 0.0 Å for Se and 1.1 Å for Ga", "note": "The lattice lengths are the unstrained crystal's, and the bare levels the strained film's.", "hse06_gap_eV": 1.79, "r2scan_rvv10_gap_without_spin_orbit_coupling_eV": 1.41, "spin_orbit_coupling_included": true, "bare_ionisation_energy_eV": 5.45, "bare_electron_affinity_eV": 3.66}, "fit": "4 cells of GaSe(0001) on 2 of Bi₂O₂Se(101), with [11-20] along [010], in 49.8 Å² and 108 atoms; the film is strained by +3.4% and −1.5% in the plane and −0.2% along its normal", "values": {"valence_offset_eV": -0.61, "conduction_offset_eV": 0.32, "work_of_separation_J_per_m2": 0.27, "shortest_distance_across_A": 3.36, "interface_dipole_eV": 0.01, "alignment": "straddling (type I), with the lower conduction edge in Bi₂O₂Se and the higher valence edge in Bi₂O₂Se"}, "standard_errors": {}, "definitions": {"valence_offset_eV": "The film's valence edge less the substrate's.", "conduction_offset_eV": "The film's conduction edge less the substrate's.", "work_of_separation_J_per_m2": "The energy to part the interface into two relaxed slabs, with the film still strained.", "shortest_distance_across_A": "The shortest distance between an atom of the substrate and one of the film.", "interface_dipole_eV": "How far joining raises the film's levels against the substrate's, from where a common vacuum level puts them."}, "search": ["the learned potential PET-MAD, with D3's dispersion, relaxed 32 placings, and has a work of separation of 0.30 J/m² for this one", "Bi₂O₂Se ends, before relaxing and in one cell of its face, in Bi, O at 0.4 Å, Se at 1.3 Å, O at 2.2 Å", "GaSe ends, before relaxing and in one cell of its face, in Se, Ga at 1.2 Å"], "other_endings": [], "bonding": "shortest distance across 3.36 Å (Se–O, the film's atom first); contacts within 1.17 times their covalent radii and 0.7 Å of both atoms' shortest: none", "structure": {"cell_A": [[3.884, 0.0, 0.0], [0.0, 12.826, 0.0], [0.0, 0.0, 57.6]], "symbols": "Bi O Se O Bi Bi O Se O Bi Bi O Se O Bi Bi O Se O Bi Bi O Se O Bi Bi O Se O Bi Bi O Se O Bi Bi O Se O Bi Bi O Se O Bi Bi O Se O Bi Bi O Se O Bi Bi O Se O Bi Se Ga Ga Se Se Ga Ga Se Se Ga Ga Se Se Ga Ga Se Se Ga Ga Se Se Ga Ga Se Se Ga Ga Se Se Ga Ga Se Se Ga Ga Se Se Ga Ga Se Se Ga Ga Se Se Ga Ga Se", "substrate_atoms": 60, "positions_from_the_learned_potential_A": [[3.87, 1.36, 6.53], [1.94, 2.59, 6.71], [0.01, 5.84, 7.63], [3.88, 2.23, 8.51], [1.94, 3.43, 8.72], [3.88, 0.46, 10.11], [1.94, 1.75, 10.39], [3.88, 4.71, 11.31], [3.88, 1.2, 12.24], [1.94, 2.41, 12.62], [1.94, 5.83, 13.71], [1.94, 0.62, 14.09], [3.88, 3.53, 15.02], [3.88, 0.03, 15.94], [1.94, 1.23, 16.32], [1.94, 4.65, 17.41], [3.88, 5.85, 17.79], [3.88, 2.35, 18.72], [1.94, 5.27, 19.64], [1.94, 0.05, 20.03], [1.94, 3.48, 21.11], [3.88, 4.68, 21.49], [3.88, 1.15, 22.35], [1.94, 4.14, 23.32], [0.02, 5.42, 23.63], [1.95, 2.44, 24.97], [0.0, 3.64, 25.18], [3.88, 0.07, 26.05], [1.94, 3.23, 26.97], [0.02, 4.48, 27.19], [1.93, 7.77, 6.53], [3.88, 9.01, 6.71], [1.95, 12.25, 7.63], [1.94, 8.64, 8.51], [3.88, 9.84, 8.72], [1.94, 6.87, 10.11], [0.0, 8.17, 10.39], [1.94, 11.12, 11.31], [1.94, 7.62, 12.24], [3.88, 8.82, 12.62], [3.88, 12.24, 13.71], [3.88, 7.03, 14.09], [1.94, 9.94, 15.02], [1.94, 6.44, 15.94], [3.88, 7.64, 16.32], [3.88, 11.06, 17.41], [1.94, 12.27, 17.79], [1.94, 8.77, 18.72], [3.88, 11.68, 19.64], [3.88, 6.47, 20.03], [3.88, 9.89, 21.11], [1.94, 11.09, 21.49], [1.93, 7.58, 22.37], [3.88, 10.53, 23.35], [1.93, 11.82, 23.63], [0.0, 8.88, 25.05], [1.94, 10.06, 25.22], [1.92, 6.43, 26.13], [3.88, 9.74, 27.04], [1.95, 10.99, 27.2], [3.81, 6.46, 51.07], [1.86, 5.42, 49.92], [1.86, 5.42, 47.48], [3.81, 6.46, 46.34], [1.87, 5.44, 43.07], [3.81, 6.48, 41.92], [3.81, 6.48, 39.49], [1.87, 5.44, 38.34], [3.8, 6.47, 35.07], [1.86, 5.43, 33.93], [1.86, 5.44, 31.5], [3.8, 6.47, 30.33], [1.87, 9.67, 51.07], [3.81, 8.63, 49.92], [3.81, 8.63, 47.48], [1.86, 9.67, 46.34], [3.81, 8.64, 43.07], [1.86, 9.68, 41.92], [1.87, 9.68, 39.49], [3.81, 8.64, 38.34], [1.86, 9.67, 35.07], [3.8, 8.63, 33.94], [3.8, 8.63, 31.49], [1.86, 9.67, 30.36], [3.81, 0.05, 51.07], [1.86, 11.84, 49.92], [1.86, 11.84, 47.48], [3.81, 0.05, 46.34], [1.87, 11.85, 43.07], [3.81, 0.06, 41.92], [3.81, 0.06, 39.49], [1.87, 11.85, 38.34], [3.8, 0.05, 35.07], [1.86, 11.84, 33.93], [1.86, 11.86, 31.49], [3.8, 0.05, 30.31], [1.87, 3.26, 51.07], [3.81, 2.22, 49.92], [3.81, 2.22, 47.48], [1.86, 3.26, 46.34], [3.81, 2.23, 43.07], [1.86, 3.27, 41.92], [1.87, 3.27, 39.49], [3.81, 2.23, 38.34], [1.86, 3.26, 35.07], [3.8, 2.22, 33.93], [3.8, 2.22, 31.48], [1.86, 3.27, 30.35]], "relaxed_positions_A": [[3.87, 1.36, 6.53], [1.94, 2.59, 6.71], [0.01, 5.84, 7.63], [3.88, 2.23, 8.51], [1.94, 3.43, 8.72], [3.88, 0.46, 10.11], [1.94, 1.75, 10.39], [3.88, 4.71, 11.31], [3.88, 1.2, 12.24], [1.94, 2.41, 12.62], [1.94, 5.83, 13.71], [1.94, 0.62, 14.09], [3.88, 3.53, 15.02], [3.88, 0.03, 15.94], [1.94, 1.23, 16.32], [1.94, 4.65, 17.41], [3.88, 5.85, 17.79], [3.88, 2.35, 18.72], [1.94, 5.27, 19.64], [1.94, 0.05, 20.03], [1.94, 3.48, 21.11], [3.88, 4.68, 21.49], [3.88, 1.15, 22.37], [1.94, 4.15, 23.34], [0.0, 5.42, 23.62], [1.94, 2.46, 24.99], [0.0, 3.64, 25.19], [3.88, 0.06, 26.11], [1.94, 3.23, 26.99], [0.0, 4.48, 27.2], [1.93, 7.77, 6.53], [3.88, 9.01, 6.71], [1.95, 12.25, 7.63], [1.94, 8.64, 8.51], [3.88, 9.84, 8.72], [1.94, 6.87, 10.11], [0.0, 8.17, 10.39], [1.94, 11.12, 11.31], [1.94, 7.62, 12.24], [3.88, 8.82, 12.62], [3.88, 12.24, 13.71], [3.88, 7.03, 14.09], [1.94, 9.94, 15.02], [1.94, 6.44, 15.94], [3.88, 7.64, 16.32], [3.88, 11.06, 17.41], [1.94, 12.27, 17.79], [1.94, 8.77, 18.72], [3.88, 11.68, 19.64], [3.88, 6.47, 20.03], [3.88, 9.89, 21.11], [1.94, 11.09, 21.49], [1.94, 7.58, 22.4], [3.88, 10.54, 23.36], [1.94, 11.83, 23.61], [0.0, 8.91, 25.06], [1.94, 10.07, 25.24], [1.94, 6.42, 26.21], [3.88, 9.74, 27.06], [1.94, 11.0, 27.21], [3.81, 6.44, 51.06], [1.86, 5.4, 49.92], [1.86, 5.4, 47.48], [3.8, 6.44, 46.33], [1.86, 5.41, 43.06], [3.81, 6.45, 41.92], [3.81, 6.45, 39.48], [1.87, 5.41, 38.34], [3.8, 6.44, 35.07], [1.86, 5.41, 33.93], [1.86, 5.4, 31.49], [3.8, 6.44, 30.34], [1.86, 9.64, 51.06], [3.81, 8.6, 49.92], [3.8, 8.6, 47.48], [1.86, 9.64, 46.33], [3.81, 8.62, 43.06], [1.86, 9.66, 41.92], [1.87, 9.66, 39.48], [3.81, 8.62, 38.34], [1.86, 9.65, 35.07], [3.8, 8.61, 33.94], [3.8, 8.59, 31.51], [1.86, 9.63, 30.38], [3.81, 0.02, 51.06], [1.86, 11.81, 49.92], [1.86, 11.81, 47.48], [3.8, 0.02, 46.33], [1.86, 11.82, 43.06], [3.81, 0.04, 41.92], [3.81, 0.04, 39.48], [1.87, 11.83, 38.34], [3.8, 0.03, 35.07], [1.86, 11.82, 33.93], [1.86, 11.82, 31.5], [3.8, 0.02, 30.33], [1.86, 3.23, 51.06], [3.81, 2.19, 49.92], [3.8, 2.19, 47.48], [1.86, 3.23, 46.33], [3.81, 2.2, 43.06], [1.86, 3.24, 41.92], [1.87, 3.25, 39.48], [3.81, 2.21, 38.34], [1.86, 3.23, 35.07], [3.8, 2.19, 33.93], [3.8, 2.19, 31.49], [1.86, 3.23, 30.35]], "largest_force_eV_per_A": 0.028}, "notes_on_the_results": {"warnings": ["The comparison with measurements had no search of the whole zone, and took every spin–orbit shift from r²SCAN, so it doesn't test how the edges of Bi₂O₂Se are found here."]}, "run_times": ["structure search with the learned potential PET-MAD and D3 (108 atoms): 176 s on 16 vCPUs (AMD EPYC).", "r²SCAN+rVV10 potentials and edges of a bulk crystal in our DFT code, 2 runs (5 to 8 atoms): 5 to 7 s each on 16 vCPUs (AMD EPYC, Intel Xeon).", "HSE06 band edges of a bulk crystal in our DFT code, 2 runs (5 to 8 atoms): 6 to 7 s each on 16 vCPUs (AMD EPYC).", "r²SCAN+rVV10 relaxation of a slab in our DFT code, 3 runs (48 to 108 atoms): 18 to 279 s each on 16 vCPUs (AMD EPYC, Intel Xeon).", "r²SCAN+rVV10 single point of a slab in our DFT code, 3 runs (48 to 108 atoms): 22 to 292 s each on 16 vCPUs (AMD EPYC, Intel Xeon).", "HSE06 band edges of Bi₂O₂Se, at listed points and over the zone, in our DFT code (5 atoms): 14 s on 16 vCPUs (AMD EPYC).", "HSE06 band edges of Bi₂O₂Se over the zone, without and with spin–orbit coupling, each started from r²SCAN, in our DFT code (5 atoms): 34 s on 16 vCPUs (Intel Xeon).", "HSE06 band edges of GaSe, at listed points and over the zone, in our DFT code (8 atoms): 13 s on 16 vCPUs (AMD EPYC)."]}